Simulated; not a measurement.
{"material": "P2₁/c La₂SiO₅(100) on P4₂/nmc ZrO₂(001)", "family": "junctions of semiconductors and insulators", "design": {"substrate": "ZrO2 P4_2/nmc", "film": "La2SiO5", "fit": 1}, "method": "One abrupt interface between two stoichiometric slabs in vacuum, at 0 K, with the film strained to the substrate. Indices are on the axes of each space group's standard setting. Each crystal was relaxed beforehand in r²SCAN+rVV10 in VASP. The learned potential PET-MAD ranked its faces and endings, and with D3 chose the arrangement, and but for magnetic metals and some other magnets set the film's thinning and inner displacements and each slab's far face, which DFT holds as they are. r²SCAN+rVV10 in our DFT code (PAW, 480 eV, dipole correction) relaxed up to 6 Å on each side of the interface, and the same atoms of each slab alone, for up to three pairs of endings. The values are those of the pair with the highest work of separation less the cost of its two cuts, which is the potential's less what the bare slabs gain in DFT. Band edges are those of the unstrained bulk crystals in HSE06, plus any spin–orbit shift from r²SCAN in VASP, lined up by the atoms' potentials in each slab's middle, and followed to the interface along any field there.", "check_against_measurements": {"summary": "The valence offsets were compared with published measurements on 103 pairs, whatever face was measured, and the conduction offsets on 40, many of them derived from measured gaps. They were 0.91 and 0.93 eV off (root mean square). Half of the valence offsets were within 0.38 eV, but 19 missed by over 1 eV, and the worst by 3.9 eV. Sorted afterwards, those with a face that is said to be made neutral by a partly filled plane, or with a warning of a field, did no better than predicting no change, and those with a gap of over 6 eV were about 1.2 eV off. The work and the dipole are unchecked. About a fifth of the library was added after this comparison: most of its magnets, ordered alloys and semimetals, every crystal of over 24 atoms, and those with Pr, Nd or a noble gas.", "properties": {"valence offset": {"bar": "missed, with a mean error in a change of 0.92 eV, against a bar of 0.35 and 1.76 for predicting no change", "least_change_taken_as_resolved": "0.95 eV"}, "conduction offset": {"bar": "missed, with a mean error in a change of 0.70 eV, against a bar of 0.35 and 1.42 for predicting no change", "least_change_taken_as_resolved": "0.95 eV"}}}, "warnings": ["Only those faces of La₂SiO₅ that have small cells were tried, so it may have one of lower energy.", "Nothing tests how far the two crystals would react in time, or whether this interface could be grown. Other faces, endings or oxygen contents can give very different values."], "substrate": {"formula": "ZrO2", "space_group": "P4_2/nmc", "lattice_lengths_A": [3.596, 3.596, 5.201], "face": "(001)", "cells_in_the_ending": 1, "outer_planes_before_relaxing": "O, Zr at 1.0 Å, O at 2.1 Å, O at 2.6 Å", "on_the_relaxed_bare_face": "each element's outermost atom lies at a depth of 0.0 Å for O and 0.9 Å for Zr", "hse06_gap_eV": 5.69, "r2scan_rvv10_gap_without_spin_orbit_coupling_eV": 4.58, "spin_orbit_coupling_included": true, "bare_ionisation_energy_eV": 8.89, "bare_electron_affinity_eV": 3.2}, "film": {"formula": "La2SiO5", "space_group": "P2_1/c", "lattice_lengths_A": [9.279, 7.502, 7.012], "face": "(100)", "cells_in_the_ending": 1, "outer_planes_before_relaxing": "La₂O₂, O₂ at 0.4 Å, Si₂O₂ at 1.0 Å, O₄ at 2.6 Å", "on_the_relaxed_bare_face": "each element's outermost atom lies at a depth of 0.0 Å for O, 0.1 Å for La and 0.7 Å for Si", "note": "The lattice lengths are the unstrained crystal's, and the bare levels the strained film's.", "hse06_gap_eV": 6.24, "r2scan_rvv10_gap_without_spin_orbit_coupling_eV": 5.07, "spin_orbit_coupling_included": true, "bare_ionisation_energy_eV": 6.13, "bare_electron_affinity_eV": -0.11}, "fit": "1 cell of La₂SiO₅(100) on 4 of ZrO₂(001), with [010] along [100], in 51.7 Å² and 180 atoms; the film is strained by +2.6% and −4.1% in the plane and +1.1% along its normal", "values": {"valence_offset_eV": 0.99, "conduction_offset_eV": 1.54, "work_of_separation_J_per_m2": 1.29, "shortest_distance_across_A": 2.11, "interface_dipole_eV": -1.77, "alignment": "staggered (type II), with the lower conduction edge in ZrO₂ and the higher valence edge in La₂SiO₅"}, "standard_errors": {}, "definitions": {"valence_offset_eV": "The film's valence edge less the substrate's.", "conduction_offset_eV": "The film's conduction edge less the substrate's.", "work_of_separation_J_per_m2": "The energy to part the interface into two relaxed slabs, with the film still strained.", "shortest_distance_across_A": "The shortest distance between an atom of the substrate and one of the film.", "interface_dipole_eV": "How far joining raises the film's levels against the substrate's, from where a common vacuum level puts them."}, "search": ["the learned potential PET-MAD, with D3's dispersion, relaxed 32 placings, and has a work of separation of 1.34 J/m² for this one", "ZrO₂ ends, before relaxing and in one cell of its face, in O, Zr at 1.0 Å, O at 2.1 Å, O at 2.6 Å", "La₂SiO₅ ends, before relaxing and in one cell of its face, in La₂O₂, O₂ at 0.4 Å, Si₂O₂ at 1.0 Å, O₄ at 2.6 Å"], "other_endings": [], "bonding": "shortest distance across 2.11 Å (O–Zr, the film's atom first); contacts within 1.17 times their covalent radii and 0.7 Å of both atoms' shortest: O–Zr 3.9 per nm² at 2.11–2.12 Å, La–O 3.9 per nm² at 2.39 Å", "structure": {"cell_A": [[7.192, 0.0, 0.0], [0.0, 7.192, 0.0], [0.0, 0.0, 57.6]], "symbols": "O Zr O O Zr O O Zr O O Zr O O Zr O O Zr O O Zr O O Zr O O Zr O O Zr O O Zr O O Zr O O Zr O O Zr O O Zr O O Zr O O Zr O O Zr O O Zr O O Zr O O Zr O O Zr O O Zr O O Zr O O Zr O O Zr O O Zr O O Zr O O O La La O O Si Si O O O O O O La La La La O O O O O O Si Si O O La La O O O O La La O O Si Si O O O O O O La La La La O O O O O O Si Si O O La La O O O O La La O O Si Si O O O O O O La La La La O O O O O O Si Si O O La La O O", "substrate_atoms": 84, "positions_from_the_learned_potential_A": [[1.78, 0.01, 6.62], [1.78, 1.8, 7.57], [7.18, 1.81, 8.5], [1.78, 0.01, 9.24], [7.17, 0.0, 10.21], [7.19, 1.8, 11.21], [1.8, 0.0, 11.82], [1.8, 1.8, 12.83], [0.0, 1.8, 13.87], [1.8, 0.0, 14.39], [0.0, 0.0, 15.43], [0.0, 1.8, 16.47], [1.8, 0.0, 16.99], [1.8, 1.8, 18.03], [7.19, 1.78, 19.08], [1.77, 7.16, 19.59], [0.02, 0.04, 20.66], [7.1, 1.82, 21.71], [1.77, 0.02, 22.17], [1.89, 1.82, 23.08], [0.45, 1.89, 24.43], [1.78, 3.6, 6.62], [1.78, 5.4, 7.57], [7.18, 5.4, 8.5], [1.78, 3.6, 9.24], [7.17, 3.6, 10.21], [7.19, 5.4, 11.21], [1.8, 3.6, 11.82], [1.8, 5.39, 12.83], [0.0, 5.39, 13.87], [1.8, 3.6, 14.39], [0.0, 3.6, 15.43], [0.0, 5.39, 16.47], [1.8, 3.6, 16.99], [1.8, 5.39, 18.03], [7.19, 5.32, 19.02], [1.83, 3.56, 19.59], [0.05, 3.59, 20.62], [7.18, 5.39, 21.58], [1.81, 3.61, 22.17], [1.7, 5.42, 23.07], [0.16, 5.31, 24.32], [5.38, 0.01, 6.62], [5.38, 1.8, 7.57], [3.58, 1.81, 8.5], [5.38, 0.01, 9.24], [3.58, 0.0, 10.21], [3.59, 1.8, 11.21], [5.39, 0.0, 11.82], [5.39, 1.8, 12.83], [3.6, 1.8, 13.87], [5.39, 0.0, 14.39], [3.6, 0.0, 15.43], [3.6, 1.8, 16.47], [5.39, 0.0, 16.99], [5.39, 1.8, 18.03], [3.6, 1.72, 19.02], [5.4, 7.15, 19.75], [3.55, 7.19, 20.62], [3.61, 1.8, 21.58], [5.45, 7.15, 23.09], [5.61, 1.75, 23.93], [3.43, 1.72, 24.32], [5.38, 3.6, 6.62], [5.38, 5.4, 7.57], [3.58, 5.4, 8.5], [5.38, 3.6, 9.24], [3.58, 3.6, 10.21], [3.59, 5.4, 11.21], [5.39, 3.6, 11.82], [5.39, 5.39, 12.83], [3.6, 5.39, 13.87], [5.39, 3.6, 14.39], [3.6, 3.6, 15.43], [3.6, 5.39, 16.47], [5.39, 3.6, 16.99], [5.39, 5.39, 18.03], [3.6, 5.38, 19.08], [5.39, 3.56, 19.75], [3.57, 3.63, 20.67], [3.65, 5.41, 21.71], [5.31, 3.57, 23.09], [5.17, 5.34, 23.96], [3.13, 5.47, 24.44], [1.97, 1.23, 50.98], [1.62, 4.82, 50.97], [4.3, 1.32, 50.91], [6.47, 4.9, 50.91], [4.08, 6.14, 50.87], [6.69, 2.53, 50.9], [0.53, 1.41, 50.31], [3.06, 5.0, 50.29], [4.05, 3.67, 50.26], [6.74, 0.07, 50.27], [0.81, 1.65, 48.67], [2.77, 5.22, 48.65], [4.42, 1.28, 48.65], [6.35, 4.85, 48.65], [4.49, 3.61, 47.78], [6.28, 0.02, 47.81], [2.62, 0.32, 47.45], [0.95, 3.91, 47.44], [2.72, 2.6, 46.56], [0.86, 6.2, 46.58], [6.2, 2.33, 46.53], [4.58, 5.97, 46.56], [3.07, 0.16, 45.0], [0.43, 3.81, 44.98], [6.6, 2.53, 44.96], [4.2, 6.15, 44.98], [3.38, 4.85, 44.42], [0.33, 1.31, 44.39], [2.57, 2.43, 44.16], [1.04, 6.05, 44.17], [5.32, 2.68, 43.99], [5.45, 6.43, 44.02], [1.88, 4.25, 42.35], [1.74, 0.49, 42.32], [4.63, 4.49, 42.19], [6.15, 0.88, 42.18], [3.81, 2.07, 41.92], [6.86, 5.61, 41.96], [0.6, 4.4, 41.38], [3.0, 0.78, 41.36], [4.12, 6.76, 41.35], [6.77, 3.11, 41.36], [0.96, 4.61, 39.79], [2.63, 0.95, 39.77], [4.49, 4.33, 39.77], [6.3, 0.74, 39.75], [4.5, 6.61, 38.88], [6.3, 3.02, 38.9], [2.69, 3.35, 38.58], [0.89, 6.94, 38.55], [2.71, 5.63, 37.68], [0.89, 2.04, 37.7], [6.23, 5.35, 37.66], [4.57, 1.82, 37.68], [3.07, 3.2, 36.11], [0.43, 6.85, 36.09], [6.6, 5.57, 36.07], [4.2, 1.99, 36.09], [3.38, 0.7, 35.53], [0.33, 4.35, 35.49], [2.57, 5.47, 35.27], [1.04, 1.89, 35.27], [5.32, 5.72, 35.1], [5.45, 2.28, 35.13], [1.88, 0.09, 33.46], [1.74, 3.53, 33.43], [4.63, 0.34, 33.29], [6.15, 3.92, 33.29], [3.81, 5.11, 33.03], [6.86, 1.46, 33.07], [0.6, 0.24, 32.49], [3.0, 3.81, 32.47], [4.12, 2.61, 32.45], [6.77, 6.15, 32.47], [0.97, 0.44, 30.91], [2.64, 3.99, 30.89], [4.5, 0.17, 30.93], [6.32, 3.76, 30.91], [4.53, 2.46, 29.99], [6.29, 6.06, 30.0], [2.73, 6.35, 29.69], [0.88, 2.76, 29.66], [2.73, 1.44, 28.91], [0.89, 5.06, 28.91], [6.11, 1.17, 28.66], [4.7, 4.78, 28.68], [3.16, 6.24, 27.26], [0.45, 2.65, 27.24], [6.68, 1.31, 27.11], [4.13, 4.91, 27.14], [3.11, 3.68, 26.87], [0.52, 0.09, 26.83], [2.72, 1.35, 26.52], [0.92, 4.96, 26.51], [5.45, 1.45, 26.05], [5.35, 5.06, 26.06]], "relaxed_positions_A": [[1.78, 0.01, 6.62], [1.78, 1.8, 7.57], [7.18, 1.81, 8.5], [1.78, 0.01, 9.24], [7.17, 0.0, 10.21], [7.19, 1.8, 11.21], [1.8, 0.0, 11.82], [1.8, 1.8, 12.83], [0.0, 1.8, 13.87], [1.8, 0.0, 14.39], [0.0, 0.0, 15.43], [0.0, 1.8, 16.47], [1.8, 0.0, 16.99], [1.8, 1.8, 18.03], [7.19, 1.8, 19.06], [1.77, 7.18, 19.58], [0.02, 0.03, 20.67], [7.12, 1.82, 21.68], [1.77, 0.02, 22.16], [1.89, 1.82, 23.09], [0.45, 1.89, 24.41], [1.78, 3.6, 6.62], [1.78, 5.4, 7.57], [7.18, 5.4, 8.5], [1.78, 3.6, 9.24], [7.17, 3.6, 10.21], [7.19, 5.4, 11.21], [1.8, 3.6, 11.82], [1.8, 5.39, 12.83], [0.0, 5.39, 13.87], [1.8, 3.6, 14.39], [0.0, 3.6, 15.43], [0.0, 5.39, 16.47], [1.8, 3.6, 16.99], [1.8, 5.39, 18.03], [7.19, 5.35, 19.02], [1.82, 3.58, 19.58], [0.05, 3.59, 20.63], [7.18, 5.39, 21.57], [1.82, 3.61, 22.16], [1.71, 5.41, 23.08], [0.17, 5.31, 24.31], [5.38, 0.01, 6.62], [5.38, 1.8, 7.57], [3.58, 1.81, 8.5], [5.38, 0.01, 9.24], [3.58, 0.0, 10.21], [3.59, 1.8, 11.21], [5.39, 0.0, 11.82], [5.39, 1.8, 12.83], [3.6, 1.8, 13.87], [5.39, 0.0, 14.39], [3.6, 0.0, 15.43], [3.6, 1.8, 16.47], [5.39, 0.0, 16.99], [5.39, 1.8, 18.03], [3.6, 1.75, 19.02], [5.4, 7.18, 19.73], [3.55, 7.19, 20.63], [3.61, 1.79, 21.58], [5.46, 7.16, 23.09], [5.59, 1.75, 23.96], [3.43, 1.72, 24.31], [5.38, 3.6, 6.62], [5.38, 5.4, 7.57], [3.58, 5.4, 8.5], [5.38, 3.6, 9.24], [3.58, 3.6, 10.21], [3.59, 5.4, 11.21], [5.39, 3.6, 11.82], [5.39, 5.39, 12.83], [3.6, 5.39, 13.87], [5.39, 3.6, 14.39], [3.6, 3.6, 15.43], [3.6, 5.39, 16.47], [5.39, 3.6, 16.99], [5.39, 5.39, 18.03], [3.6, 5.4, 19.06], [5.39, 3.58, 19.73], [3.57, 3.63, 20.67], [3.65, 5.42, 21.68], [5.32, 3.57, 23.09], [5.19, 5.34, 23.98], [3.14, 5.48, 24.42], [1.97, 1.23, 51.02], [1.62, 4.82, 51.0], [4.3, 1.32, 50.95], [6.47, 4.91, 50.94], [4.08, 6.14, 50.9], [6.69, 2.53, 50.94], [0.53, 1.41, 50.34], [3.05, 5.0, 50.33], [4.05, 3.67, 50.3], [6.74, 0.07, 50.3], [0.81, 1.65, 48.7], [2.77, 5.22, 48.68], [4.42, 1.28, 48.68], [6.35, 4.86, 48.68], [4.49, 3.61, 47.82], [6.28, 0.02, 47.84], [2.62, 0.32, 47.49], [0.95, 3.92, 47.47], [2.72, 2.6, 46.6], [0.86, 6.21, 46.62], [6.2, 2.34, 46.57], [4.58, 5.97, 46.59], [3.07, 0.17, 45.03], [0.43, 3.82, 45.02], [6.59, 2.53, 45.0], [4.19, 6.15, 45.02], [3.38, 4.85, 44.46], [0.33, 1.31, 44.42], [2.57, 2.43, 44.19], [1.04, 6.05, 44.2], [5.32, 2.68, 44.03], [5.45, 6.44, 44.06], [1.88, 4.25, 42.39], [1.74, 0.49, 42.35], [4.63, 4.5, 42.22], [6.15, 0.88, 42.21], [3.81, 2.08, 41.96], [6.86, 5.61, 41.99], [0.6, 4.4, 41.42], [3.0, 0.78, 41.4], [4.12, 6.76, 41.38], [6.77, 3.11, 41.39], [0.96, 4.61, 39.83], [2.63, 0.95, 39.81], [4.49, 4.33, 39.8], [6.3, 0.74, 39.78], [4.5, 6.61, 38.91], [6.3, 3.02, 38.94], [2.69, 3.35, 38.61], [0.89, 6.94, 38.59], [2.71, 5.64, 37.72], [0.89, 2.04, 37.74], [6.23, 5.35, 37.69], [4.57, 1.82, 37.72], [3.07, 3.2, 36.14], [0.43, 6.85, 36.13], [6.59, 5.57, 36.1], [4.19, 2.0, 36.13], [3.38, 0.7, 35.57], [0.33, 4.35, 35.53], [2.57, 5.47, 35.3], [1.04, 1.89, 35.31], [5.32, 5.72, 35.14], [5.45, 2.28, 35.16], [1.88, 0.09, 33.49], [1.74, 3.53, 33.46], [4.63, 0.34, 33.33], [6.15, 3.92, 33.32], [3.81, 5.11, 33.07], [6.86, 1.46, 33.1], [0.6, 0.25, 32.53], [3.0, 3.81, 32.51], [4.12, 2.61, 32.49], [6.77, 6.15, 32.5], [0.97, 0.44, 30.93], [2.64, 3.99, 30.91], [4.49, 0.17, 30.93], [6.32, 3.76, 30.91], [4.52, 2.46, 30.03], [6.3, 6.06, 30.05], [2.73, 6.35, 29.72], [0.88, 2.75, 29.69], [2.73, 1.43, 28.92], [0.88, 5.05, 28.92], [6.11, 1.17, 28.67], [4.7, 4.78, 28.69], [3.15, 6.23, 27.25], [0.46, 2.64, 27.24], [6.68, 1.31, 27.13], [4.13, 4.91, 27.15], [3.11, 3.68, 26.86], [0.51, 0.09, 26.82], [2.7, 1.35, 26.56], [0.92, 4.95, 26.55], [5.45, 1.44, 26.05], [5.35, 5.05, 26.06]], "largest_force_eV_per_A": 0.052}, "run_times": ["structure search with the learned potential PET-MAD and D3 (180 atoms): 381 s on 16 vCPUs (Intel Xeon).", "r²SCAN+rVV10 potentials and edges of a bulk crystal in our DFT code, 2 runs (6 to 32 atoms): 4 to 19 s each on 16 vCPUs (AMD EPYC, Intel Xeon).", "HSE06 band edges of a bulk crystal in our DFT code (6 atoms): 6 s on 16 vCPUs (AMD EPYC).", "HSE06 band edges of a bulk crystal in our DFT code (32 atoms): 12 s on 60 vCPUs (AMD EPYC).", "r²SCAN+rVV10 relaxation of a slab in our DFT code, 3 runs (84 to 180 atoms): 123 to 365 s each on 16 vCPUs (Intel Xeon).", "r²SCAN+rVV10 single point of a slab in our DFT code, 3 runs (84 to 180 atoms): 65 to 263 s each on 16 vCPUs (AMD EPYC, Intel Xeon)."]}